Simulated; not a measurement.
{"series": "Pairs of C on a site of N with a defect on a site of Al in wurtzite AlN, at the charge +2", "what_changes": "the partner", "about": "These values are gathered from the members' own records, and the series may have further members that aren't given here. A pair of members is compared in the methods that have both. The methods disagree on it if two put it in opposite orders, each by more than any stated margin, and it's otherwise too close to tell if one is within that margin. Signs are counted likewise. A percentage is null where the mean size is within the margin. Agreement between methods doesn't show that they're right.", "quantities": [{"quantity": "the relaxation volume with the Fermi level tied to the conduction band's edge, in Å³", "methods_and_checks": ["Plane-wave PAW DFT, from supercells' stresses, with each method on its own lattice. Against measurements, and as a share of their mean size, HSE06 missed the volumes of 12 dopants in Si, Ge, GaAs and diamond by 20% on average, the pressure shifts of 16 levels in Si, Ge, GaAs and InP by 19%, and the traceless dipoles of 6 defects in Si and diamond by 26%, with every clear sign right. Most of those levels' shifts are largely the band's own. No other host was checked, and so no oxide or nitride."], "members": [{"member": "B on a site of Al", "HSE06": 13.4, "DD-r²SCAN": 13.5, "r²SCAN": 13.2}, {"member": "Si on a site of Al", "note": "In the search this pair lay above its separated parts at every Fermi level, so it isn't bound, and would last only while they can't move.", "HSE06": 16.2, "DD-r²SCAN": 16.3, "r²SCAN": 15.6}], "agreement": {"margin": 0.7, "all methods": {"on_each_member's_sign": {"agree": 2, "disagree": 0}, "on_each_pair's_order": {"agree": 1, "disagree": 0}}, "DD-r²SCAN against HSE06": {"on_each_member's_sign": {"agree": 2, "disagree": 0}, "on_each_pair's_order": {"agree": 1, "disagree": 0}, "mean_difference": 0.1, "mean_absolute_difference_as_percent_of_the_mean_size": 0.7, "mean_absolute_difference_in_changes_between_members_as_percent_of_their_mean_size": 0.0}, "r²SCAN against HSE06": {"on_each_member's_sign": {"agree": 2, "disagree": 0}, "on_each_pair's_order": {"agree": 1, "disagree": 0}, "mean_difference": -0.4, "mean_absolute_difference_as_percent_of_the_mean_size": 2.7, "mean_absolute_difference_in_changes_between_members_as_percent_of_their_mean_size": 14.3}}}]}